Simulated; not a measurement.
{"formula": "Sc3Ag2Al", "space_group": "Cmmm", "property": "plasma frequency and Fermi velocity", "method": {"name": "r²SCAN", "program": "The DFT code and BoltzTraP2 26.3.1", "known_error": "In our tests on 28 metals, its plasma frequencies missed the measured ones by 13% in the median and were mostly too high, most of all in the magnets Fe and FeSn, at 1.7 and 2.6 times the measured."}, "notes": ["BoltzTraP2 interpolated the bands from 736 irreducible k-points. The sums over the Fermi surface are at 300 K, without spin–orbit coupling. The plasma frequency is Drude's, unscreened. All electrons are taken to have one mean free path λ, which isn't calculated. Correlations that make electrons heavier are left out."], "caution": "The crystal's structure or ground state is in some doubt; see the notes after the results.", "values": {"plasma_frequency_eV": 3.89, "rms_fermi_velocity_1e5_m_per_s": 3.95, "resistivity_times_mean_free_path_1e-16_ohm_m2": 13.7, "lowest_plasma_frequency_eV": 3.78, "highest_plasma_frequency_eV": 4.01, "resistivity_times_mean_free_path_along_best_axis_1e-16_ohm_m2": 12.7, "resistivity_times_mean_free_path_along_worst_axis_1e-16_ohm_m2": 14.5}, "structure": {"cell": {"a": 4.832, "b": 14.514, "c": 3.391}, "sites": [["Sc", "2a", 0, 0, 0], ["Sc", "4i", 0, 0.3318, 0], ["Ag", "4j", 0, 0.1596, 0.5], ["Al", "2c", 0.5, 0, 0.5]], "relaxed_in": "r²SCAN", "starting_structure": "a guess, made by putting other elements into another crystal's structure, and relaxing or resizing it with learned potentials"}, "ground_state": {"method": "r²SCAN", "program": "dft", "energy_above_hull_meV_per_atom": 0, "magnetic_order": "none"}, "notes_on_the_results": {"notes": ["The plasma frequency is 4.01 eV along c, 3.88 along a and 3.78 along b, with a root mean square of 3.89. On their own k-mesh, these sums have 0.74 states per eV and atom at the Fermi level.", "The resistivity times λ is 12.7 × 10⁻¹⁶ Ω m² along a, 14.1 along b and 14.5 along c, with a harmonic mean of 13.7.", "The remaining notes are on the crystal's structure and ground state.", "Learned potentials relaxed some other structures of this formula and put them higher, and DFT didn't calculate them, so one may still be lower."]}, "run_times": {"this_property": ["r²SCAN single point with band energies (6 atoms, 384 k-points, bands at 126 k-points): 16 s on 4 vCPUs (AMD EPYC).", "r²SCAN single point with band energies, 4 runs (6 atoms, 384 k-points): from 7 s (bands at 312 k-points) to 9 s (bands at 736 k-points) on 16 vCPUs (AMD EPYC), summing to 32 s.", "BoltzTraP2, band interpolation and Boltzmann transport, 3 runs (6 atoms, 5 bands): from 5 s (126 irreducible k-points) to 7 s (736 irreducible k-points) on 4 vCPUs (AMD EPYC), summing to 18 s.", "Together these used 11 vCPU-minutes."]}}